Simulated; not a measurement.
{"formula": "TiSnF6", "space_group": "P2/c", "property": "effective masses", "method": {"name": "r²SCAN+rVV10 without spin–orbit coupling or phonons, as the bare bands' conductivity masses, averaged over each edge's carriers at 300 K", "program": "The DFT code and BoltzTraP2 26.3.1"}, "notes": ["A carrier's mass is the harmonic mean over directions.", "The distance to the next band is the least at one k-point, among the states within 0.1 eV of the edge.", "A density-of-states mass gives the effective density of states at 300 K, and can lie under the conductivity mass where a band isn't parabolic.", "Coordinates of k are in the reciprocal axes of the conventional cell.", "The remaining notes are on the crystal's structure and ground state.", "The gap of a halide in r²SCAN+rVV10 is typically 25 to 35% too narrow, by our tests."], "caution": "Some of these results are doubtful; see the notes after them.", "structure": {"cell": {"a": 6.61, "b": 5.422, "c": 9.391, "beta": 133.08}, "sites": [["Ti", "2e", 0, 0.0433, 0.25], ["Sn", "2f", 0.5, 0.3472, 0.25], ["F", "4g", 0.1638, 0.2719, 0.4401], ["F", "4g", 0.1715, 0.2149, 0.938], ["F", "4g", 0.3102, 0.0434, 0.2719]], "relaxed_in": "r²SCAN+rVV10", "starting_structure": "a guess, made by putting other elements into another crystal's structure, and relaxing or resizing it with learned potentials"}, "values": {"electron_mass_mₑ": 4.8, "electron_masses_by_direction_mₑ": {"at 18° from c": 3.8, "at 18° from the normal to the bc plane": 4.6, "along b": 7.0}, "electron_mass_within_layers_mₑ": 4.1, "electron_density_of_states_mass_mₑ": 4.1, "effective_density_of_conduction_states_at_300_K_per_cm3": 2.1e+20, "conduction_bottom_at": "zone-boundary point k = (0, 0.5, 0)", "distance_to_the_next_conduction_band_eV": 0.13, "hole_mass_mₑ": 2.1, "hole_masses_by_direction_mₑ": {"at 2° from the normal to the ab plane": 1.1, "along b": 2.0, "at 2° from a": 20}, "hole_mass_within_layers_mₑ": 2.2, "hole_density_of_states_mass_mₑ": 4.7, "effective_density_of_valence_states_at_300_K_per_cm3": 2.6e+20, "valence_top_at": "zone-boundary point k = (0, 0.5, 0)", "distance_to_the_next_valence_band_eV": 0.0}, "ground_state": {"method": "r²SCAN+rVV10", "program": "dft", "energy_above_hull_meV_per_atom": 31, "magnetic_order": "none"}, "notes_on_the_results": {"notes": ["The remaining notes are on the crystal's structure and ground state.", "The crystal lies 31 meV per atom above another structure of this formula, one from our own calculations in space group P-1."], "on_the_method": {"known_error": "We have no test on bands as narrow as its electrons', whose masses depend strongly on the functional, and whose real carriers often hop as small polarons, while in our tests the holes' masses of nine semiconductors were 13% off HSE06's."}}, "run_times": {"this_property": ["r²SCAN+rVV10 single point with band energies, 5 runs (16 atoms, 48 k-points): from 10 s (bands at 73 k-points) to 13 s (bands at 320 k-points) on 16 vCPUs, summing to 59 s.", "BoltzTraP2, band interpolation and Boltzmann transport (16 atoms, 8 bands, 589 irreducible k-points): 6 s on 4 vCPUs (AMD EPYC).", "Together these used 16 vCPU-minutes."]}}